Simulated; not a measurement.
{"formula": "NaTa2Te4", "space_group": "C2/m", "property": "plasma frequency and Fermi velocity", "method": {"name": "r²SCAN+rVV10", "program": "The DFT code and BoltzTraP2 26.3.1", "known_error": "In our tests on 28 metals, its plasma frequencies missed the measured ones by 13% in the median and were mostly too high, most of all in the magnets Fe and FeSn, at 1.7 and 2.6 times the measured."}, "notes": ["BoltzTraP2 interpolated the bands from 854 irreducible k-points. The sums over the Fermi surface are at 300 K, without spin–orbit coupling. The plasma frequency is Drude's, unscreened. All electrons are taken to have one mean free path λ, which isn't calculated. Correlations that make electrons heavier are left out."], "structure": {"cell": {"a": 16.602, "b": 3.597, "c": 6.644, "beta": 108.91}, "sites": [["Na", "2a", 0, 0, 0], ["Ta", "4i", 0.2542, 0, 0.3202], ["Te", "4i", 0.1178, 0, 0.478], ["Te", "4i", 0.3432, 0, 1.0058]], "relaxed_in": "r²SCAN+rVV10", "starting_structure": "a guess, made by putting other elements into another crystal's structure, and relaxing or resizing it with learned potentials"}, "values": {"plasma_frequency_eV": 1.93, "rms_fermi_velocity_1e5_m_per_s": 3.22, "resistivity_times_mean_free_path_1e-16_ohm_m2": 44.5, "lowest_plasma_frequency_eV": 1.48, "highest_plasma_frequency_eV": 2.57, "resistivity_times_mean_free_path_along_best_axis_1e-16_ohm_m2": 28.4, "resistivity_times_mean_free_path_along_worst_axis_1e-16_ohm_m2": 65.0}, "ground_state": {"method": "r²SCAN+rVV10", "program": "dft", "energy_above_hull_meV_per_atom": 0, "magnetic_order": "none"}, "notes_on_the_results": {"notes": ["The plasma frequency is 2.57 eV along b, 1.53 at 8° from the normal to the bc plane and 1.48 at 8° from c, with a root mean square of 1.93. On their own k-mesh, these sums have 0.37 states per eV and atom at the Fermi level.", "The resistivity times λ is 28.4 × 10⁻¹⁶ Ω m² along b, 59.5 at 32° from [101] and 65.0 at 16° from [10−1], with a harmonic mean of 44.5."]}, "run_times": {"this_property": ["r²SCAN+rVV10 single point with band energies, 5 runs (7 atoms, 240 k-points): from 9 s (bands at 112 k-points) to 22 s (bands at 854 k-points) on 16 vCPUs (Intel Xeon), summing to 70 s.", "BoltzTraP2, band interpolation and Boltzmann transport, 3 runs (7 atoms, 4 bands): from 2 s (112 irreducible k-points) to 3 s (854 irreducible k-points) on 4 vCPUs (AMD EPYC), summing to 7 s.", "Together these used 19 vCPU-minutes."]}}